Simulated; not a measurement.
{"property": "nucleation of a metal on a surface: a small cluster, flat against heaped", "metal": "Rh", "atoms": 2, "substrate": "bare α-Al₂O₃(0001)", "series": ["Rh clusters on bare α-Al₂O₃(0001), by the number of atoms", "Clusters of 2 atoms on bare α-Al₂O₃(0001), by the metal", "Clusters of 2 Rh atoms, by the substrate"], "slab": "The slab was cut from the bulk crystal, with 4 Al–O₃–Al layers, of which the lowest is held. Its back is bare and relaxed. Its cell has 140 atoms.", "method": "Plane-wave PAW DFT, with a dipole correction, a 2×2 k-mesh and 0.03 eV of Gaussian smearing, from which the energies are extrapolated to none. r²SCAN+rVV10 (cutoff 570 eV) chose the structures. PBEsol (510 eV) and rev-vdW-DF2 (510 eV) relaxed those again wherever they give a value, with no wider search. All are on r²SCAN+rVV10's lattice. HSE06+D3(BJ) (510 eV) gives single points on r²SCAN+rVV10's structures. In the DFT code each final energy had a search for lower electronic states with collinear spins, which doesn't try every magnetic order. There is no spin–orbit, zero-point or thermal term, and no vibrations were calculated. The free atom is in each method's lowest state, which needn't be the real atom's.", "search": "The learned potentials PET-MAD-S v1.6.0 and PET-OMat-S v1.0.0 (with D3) and a third one relaxed 350 random, grown and altered starts, and any that split or came within 4.3 Å of its periodic image was dropped. r²SCAN+rVV10 at 450 eV on a 1×1 k-mesh shifted off Γ began to relax 10 of their low structures, and went on with 6, of which 2 had the full settings. A potential also chose some of the relaxations' steps, but every structure here ends on DFT's own forces (at most 0.06 eV/Å, or 0.08 in the other relaxed methods).", "definitions": "A cluster is heaped if an atom sits on top of others, or stands over 1.2 Å above one and clearly further from the slab, so an upright one counts. Any other is called flat, and can be tilted, puckered or even three-dimensional. Either may be a saddle. One under which a bond of the slab has parted counts apart, as reacted. Reactions, alloying and defects weren't searched for. But for their difference, the energies are of the lower of flat and heaped, and a positive binding is a gain.", "known_errors": "This method missed our own marks against measurements. In r²SCAN+rVV10, dimers' binding on metals had a median error of 47% (0.09 eV; always guessing the measured median gives 34%), too strong in 6 of 14, with the right sign in 10 of 11 changes over 0.1 eV. Lone atoms' binding, nearly all on metals, had a median error of 26% (0.53 eV; always guessing the measured median gives 15%), too strong in 21 of 26, with the right sign in 48 of 62 changes over 0.1 eV. Whether the flat cluster of six is the lower gave the observed wetting in 50 of 59 pairs, and wrongly said 'wets' in 9 and 'does not wet' in 0, while guessing that metals alone are wetted gets 50. No nitride, silica or passivated face was among these. A search of twice the effort from another seed, on 25 random pairs of this sort, ended over 0.1 eV lower for 8 of 129 structures and as much higher for 1 (by at most 1.2 eV, or 11% of that one's binding against free atoms). It found 6 forms that the first hadn't, and missed 3. With a denser mesh (and a metal one layer thicker) or a wider sheet, the binding per atom of 12 clusters of four against free atoms moved by at most 0.09 eV (2%). Heaped less flat moved by at most 0.11 eV (10% of its mean size), but for one case whose new search missed the lowest heap, by 2.0 eV.", "note": "Its flat form's atoms differ in height by 1.3 Å, so that form isn't a level layer.", "energies_eV": {"binding per atom, against lone adatoms": {"r²SCAN+rVV10": 0.7, "PBEsol": 0.8, "rev-vdW-DF2": 0.7, "HSE06+D3(BJ)": 0.55}, "binding of the last atom, against a lone adatom": {"r²SCAN+rVV10": 1.39, "PBEsol": 1.61, "rev-vdW-DF2": 1.41, "HSE06+D3(BJ)": 1.1}, "energy per atom over the bulk metal": {"r²SCAN+rVV10": 2.98, "PBEsol": 3.4, "rev-vdW-DF2": 3.11}, "binding per atom, against free atoms": {"r²SCAN+rVV10": 2.8, "PBEsol": 3.27, "rev-vdW-DF2": 3.0, "HSE06+D3(BJ)": 2.46}}, "agreement_on_the_sign": {"binding per atom, against lone adatoms": "all 4 methods agree"}, "forms_not_found": {"heaped": "Of the heaped structures that r²SCAN+rVV10 followed, 2 became flat."}, "structures_in_r²SCAN+rVV10": {"surface_cell_ang": [[12.58, 0.0], [-6.29, 10.89]], "flat": {"shape": "a line", "raised_atoms": 0, "distances_between_neighbours_ang": [2.34], "each_atom's_nearest_in_the_slab_ang": ["O 2.23, O 2.29, O 2.33", "Al 2.48"], "heights_over_the_clean_slab's_highest_atom_but_H_ang": [1.56, 2.89], "largest_move_of_a_slab_atom_but_H_ang": 0.52, "bader_charge_e": -0.09, "atoms'_Hirshfeld_moments_muB": [2.0, 1.8], "moment_of_the_cell_muB": 4.0, "highest_filled_and_lowest_empty_level_on_the_mesh_from_the_vacuum_eV": [-4.67, -3.63], "binding_within_the_cluster_lifted_off_and_frozen_eV": 2.37, "binding_of_that_frozen_cluster_to_the_slab_eV": 3.24, "distance_to_its_periodic_image_ang": 10.8, "atoms_from_its_middle_ang": ["Rh 0.32 0.91 -0.66", "Rh -0.32 -0.91 0.66"], "nearest_slab_atoms_ang": ["O -0.71 0.06 -2.45", "O 1.79 0.54 -2.38", "O 0.19 2.51 -2.35", "Al -0.48 -1.57 -1.72", "Al 0.40 1.01 -3.64", "Al -1.39 3.11 -2.08"]}}, "states_in_HSE06+D3(BJ)": {"flat": {"moment_of_the_cell_muB": 4.0, "highest_filled_and_lowest_empty_level_on_the_mesh_from_the_vacuum_eV": [-5.02, -2.95]}, "clean slab": {"band_edges_from_the_vacuum_on_a_3x3_mesh_through_Gamma_eV": [-7.36, -1.19]}}, "lone_adatom": {"binding_against_the_free_atom_eV": {"r²SCAN+rVV10": 2.11, "PBEsol": 2.47, "rev-vdW-DF2": 2.3, "HSE06+D3(BJ)": 1.91}, "in_r²SCAN+rVV10": {"each_atom's_nearest_in_the_slab_ang": ["O 2.11, Al 2.38, O 2.39"], "heights_over_the_clean_slab's_highest_atom_but_H_ang": [1.67], "largest_move_of_a_slab_atom_but_H_ang": 0.41, "bader_charge_e": -0.06, "atoms'_Hirshfeld_moments_muB": [1.1], "moment_of_the_cell_muB": 1.0, "highest_filled_and_lowest_empty_level_on_the_mesh_from_the_vacuum_eV": [-4.34, -2.83]}}, "free_atom's_unpaired_electrons": {"r²SCAN+rVV10": 3.0, "PBEsol": 3.0, "rev-vdW-DF2": 3.0, "HSE06+D3(BJ)": 3.0}, "bulk_metal_cohesive_energy_eV": {"r²SCAN+rVV10": 5.79, "PBEsol": 6.67, "rev-vdW-DF2": 6.11}, "clean_slab_in_r²SCAN+rVV10": {"band_edges_from_the_vacuum_on_a_3x3_mesh_through_Gamma_eV": [-6.64, -1.28]}, "run_times": ["relaxations with a learned potential, and not DFT, 5 runs (141 to 142 atoms): 1 to 13 s each on one shared H100.", "search for a cluster's structures on the learned potential PET-MAD-S v1.6.0, 2 runs (141 to 142 atoms): 408 to 615 s each on 8 vCPUs (AMD EPYC).", "search for a cluster's structures on the learned potential PET-OMat-S v1.0.0, 2 runs (141 to 142 atoms): 281 to 1,318 s each on 8 vCPUs (AMD EPYC).", "r²SCAN+rVV10 points of a first look at a cluster, in the DFT code, 6 runs (141 to 142 atoms): 193 to 302 s each on 8 vCPUs (AMD EPYC, Intel Xeon).", "r²SCAN+rVV10 points of a first look at a cluster (first steps chosen on PET-MAD-S v1.6.0, corrected to them), in the DFT code, 4 runs (141 to 142 atoms): 220 to 321 s each on 8 vCPUs (AMD EPYC, Intel Xeon).", "r²SCAN+rVV10 points of a first look at a cluster (first steps chosen on PET-OMat-S v1.0.0, corrected to them), in the DFT code, 7 runs (141 to 142 atoms): 214 to 496 s each on 8 vCPUs (AMD EPYC, Intel Xeon).", "r²SCAN+rVV10 points that relax a cluster, in the DFT code, 2 runs (142 atoms): 188 to 233 s each on 8 vCPUs (AMD EPYC).", "r²SCAN+rVV10 points that relax a cluster (first steps chosen on PET-OMat-S v1.0.0, corrected to them), in the DFT code, 5 runs (141 to 142 atoms): 84 to 2,785 s each on 8 vCPUs (AMD EPYC, Intel Xeon).", "r²SCAN+rVV10 points that relax a cluster, with the search for lower states (first steps chosen on PET-OMat-S v1.0.0, corrected to them), in the DFT code, 2 runs (141 to 142 atoms): 659 to 1,257 s each on 16 vCPUs (AMD EPYC).", "r²SCAN+rVV10 points that relax a cluster, with the search for lower states, in the DFT code (142 atoms): 1,051 s on 16 vCPUs (AMD EPYC).", "PBEsol points that relax a cluster, with the search for lower states, in the DFT code (142 atoms): 550 s on 16 vCPUs (AMD EPYC).", "rev-vdW-DF2 points that relax a cluster, with the search for lower states, in the DFT code (142 atoms): 637 s on 16 vCPUs (AMD EPYC).", "HSE06+D3(BJ) single point of a cluster on its slab, with the search for lower states, in the DFT code, 2 runs (141 to 142 atoms): 51 to 98 s each on one H200.", "r²SCAN+rVV10 single points of a cluster lifted off its slab, with the search for lower states, in the DFT code (2 atoms): 311 s on 8 vCPUs (AMD EPYC).", "r²SCAN+rVV10 relaxation of a clean slab (140 atoms): 141 s on 16 vCPUs (AMD EPYC).", "test of whether clusters break a slab's bonds, on the learned potential PET-MAD-S v1.6.0 (144 atoms): 252 s on 4 vCPUs (AMD EPYC).", "test of whether clusters break a slab's bonds, on the learned potential PET-OMat-S v1.0.0 (144 atoms): 259 s on 4 vCPUs (AMD EPYC).", "drawing of a cluster's random starts, 14 runs (141 to 146 atoms): 1 to 2 s each on 4 vCPUs (AMD EPYC).", "r²SCAN+rVV10 points that relax a cluster (first steps chosen on PET-MAD-S v1.6.0, corrected to them), in the DFT code, 3 runs (141 atoms): 162 to 430 s each on 8 vCPUs (AMD EPYC).", "PBEsol relaxation of a clean slab, 2 runs (140 atoms): 16 to 102 s each on 16 vCPUs (AMD EPYC).", "PBEsol points that relax a cluster, with the search for lower states (first steps chosen on PET-OMat-S v1.0.0, corrected to them), in the DFT code (141 atoms): 287 s on 16 vCPUs (AMD EPYC).", "rev-vdW-DF2 relaxation of a clean slab, 2 runs (140 atoms): 31 to 101 s each on 16 vCPUs (AMD EPYC).", "rev-vdW-DF2 points that relax a cluster, with the search for lower states (first steps chosen on PET-OMat-S v1.0.0, corrected to them), in the DFT code (141 atoms): 295 s on 16 vCPUs (AMD EPYC).", "r²SCAN+rVV10 single point of a clean slab, with the search for lower states, in the DFT code (140 atoms): 116 s on 16 vCPUs (AMD EPYC).", "r²SCAN+rVV10 states of a free atom in the DFT code (1 atoms): 56 s on 8 vCPUs (AMD EPYC).", "r²SCAN+rVV10 relaxation of a bulk metal in the DFT code (1 atoms): 12 s on 8 vCPUs (AMD EPYC).", "r²SCAN+rVV10 single point of a clean slab, for its band edges, in the DFT code (140 atoms): 9 s on one H200.", "PBEsol single point of a clean slab, with the search for lower states, in the DFT code (140 atoms): 68 s on 16 vCPUs (AMD EPYC).", "PBEsol states of a free atom in the DFT code (1 atoms): 18 s on 8 vCPUs (AMD EPYC).", "PBEsol relaxation of a bulk metal in the DFT code (1 atoms): 8 s on 8 vCPUs (AMD EPYC).", "rev-vdW-DF2 single point of a clean slab, with the search for lower states, in the DFT code (140 atoms): 81 s on 16 vCPUs (AMD EPYC).", "rev-vdW-DF2 states of a free atom in the DFT code (1 atoms): 38 s on 8 vCPUs (AMD EPYC).", "rev-vdW-DF2 relaxation of a bulk metal in the DFT code (1 atoms): 8 s on 8 vCPUs (AMD EPYC).", "HSE06+D3(BJ) single point of a clean slab, with the search for lower states, in the DFT code (140 atoms): 42 s on one H200.", "HSE06+D3(BJ) states of a free atom in the DFT code (1 atoms): 57 s on 8 vCPUs (AMD EPYC).", "HSE06+D3(BJ) single point of a clean slab, for its band edges, in the DFT code (140 atoms): 13 s on one H200."]}